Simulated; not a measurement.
{"formula": "Rh5CuIn4", "space_group": "P4/mmm", "property": "orbital make-up of the electronic states", "method": {"name": "r²SCAN, with Löwdin's projections of the states", "program": "our DFT code", "known_error": "In our tests on 61 crystals, our DFT code and VASP agreed within 0.05 eV on a centre and 1 point on a share nine times in ten, but another choice of orbitals often changes a share by 10 to 60% of itself, and typically moves a centre by 0.1 eV, or by 0.3 for an early metal's d and 0.7 for a metal's p."}, "notes": ["Our DFT code projects the states on free atoms' orbitals, made orthogonal by Löwdin's method, and our own script averages over energy, so counts and shares are approximate.", "A shell's centre is the mean energy of the middle 80% of its filled states, over all its element's atoms, and its marks are the means around their 10% and 90% points. Its count includes its share of the bonds, so a formally empty shell has one too.", "Energies are from the Fermi level, and states are counted down to −12 eV, or −17 for In 5s and In 5p. A shell may have gaps between its marks, so its centre is a mean and needn't be a level. Weight in a distant band can pull a mark far out, and the centre too.", "Densities of states are of both spins, and are converged to about 5%, except beside narrow peaks and in dips. Those at the Fermi level are averaged over about 0.1 eV, so beside a steep edge they take in its tail.", "The rest of the states lies in shells that aren't named, such as most elements' outer s, or in no orbital, as between the atoms. Most metals' empty p shells aren't projected on, so their neighbours' counts and shares take in part of that weight.", "These states are calculated without spin–orbit coupling, which would split In 5p."], "caution": "The crystal's structure or ground state is in some doubt; see the notes after the results.", "structure": {"cell": {"a": 3.178, "c": 15.543}, "sites": [["Rh", "1a", 0, 0, 0], ["Rh", "2g", 0, 0, 0.2061], ["Rh", "2g", 0, 0, 0.4117], ["Cu", "1d", 0.5, 0.5, 0.5], ["In", "2h", 0.5, 0.5, 0.1044], ["In", "2h", 0.5, 0.5, 0.3145]], "relaxed_in": "r²SCAN", "starting_structure": "a guess, made by putting other elements into a known structure and scaling its cell"}, "values": {"filled_shells": {"Rh 4d": {"electrons_per_atom": 8.5, "centre_eV": -2.35, "lower_mark_eV": -4.4, "upper_mark_eV": -0.8}, "Cu 3d": {"electrons_per_atom": 9.7, "centre_eV": -2.22, "lower_mark_eV": -3.6, "upper_mark_eV": -0.8}, "In 5s": {"electrons_per_atom": 1.0, "centre_eV": -6.87, "lower_mark_eV": -9.1, "upper_mark_eV": -4.0}, "In 5p": {"electrons_per_atom": 2.0, "centre_eV": -4.11, "lower_mark_eV": -7.6, "upper_mark_eV": -1.4}}, "states_at_the_fermi_level_per_eV_per_atom": 0.39, "mean_states_per_eV_per_atom_in_ranges_from_the_fermi_level": {"−1.5 to 0 eV": 1.01, "−0.3 to 0 eV": 0.51, "0 to 0.3 eV": 0.35, "0 to 1.5 eV": 0.4}, "shares_at_the_fermi_level_percent": {"Rh 4d": 75, "In 5p": 11, "Cu 3d": 8, "In 5s": 1, "the rest": 5}, "states_at_the_fermi_level_per_eV_per_atom_of_its_element": {"Rh 4d": 0.59, "Cu 3d": 0.3, "In 5s": 0.011, "In 5p": 0.11}}, "ground_state": {"method": "r²SCAN", "program": "our DFT code", "energy_above_hull_meV_per_atom": 24, "magnetic_order": "none"}, "notes_on_the_results": {"notes": ["Within 1.5 eV of the Fermi level the density of states, per eV and atom and averaged over about 0.1 eV, is highest (2.13) at the lower end of that range. Within 1.5 eV of the Fermi level it is lowest (0.32) at +0.15 eV.", "The remaining notes are on the crystal's structure and ground state.", "The crystal's relaxation moved far from the starting structure."]}, "run_times": {"this_property": ["Our DFT code, r²SCAN single point with density of states (10 atoms, 363 k-points, 2,205-point k-mesh for the density of states): 17 s on 16 vCPUs (Intel Xeon)."]}}